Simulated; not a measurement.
{"property": "local vibrational modes of a defect", "host": "4H-SiC", "formula": "SiC", "defect": "Si on a site of C paired with an interstitial N", "symbol": "Si_C–N_i", "charge": "+1", "space_group_of_the_host": "P6_3mc", "series": ["Local modes of an interstitial N paired with another defect, in 4H-SiC", "Local modes of Si_C–N_i in 4H-SiC, by charge", "Local modes of Si_C–N_i(+1) across hosts"], "method": "Every value is calculated by DFT, and not measured, in the plane-wave PAW program VASP 6.6.1, and is in the meta-GGA r²SCAN unless it's under another method's name. The cell has 96 sites, on the lattice of r²SCAN in our DFT code, with one mean-value k-point, a cutoff of 500 eV and the PAW files C_GW_new, N_GW_new and Si. Its charge has a uniform background, and its forces no correction for that. Each run began with a rough one in PBEsol, from neutral atoms, whose mismatch in charge can set off a BRMIX warning there. The form and spin that it starts from were the lowest at this charge in HSE06, in a search of many sites, shapes and spins in our DFT code, on an earlier build, in which this charge is stable for some Fermi levels. That leaves out states whose carrier spreads into the host's bands. Such a search misses a lower form in about 4% of cases. r²SCAN relaxed that start, and moved each light atom (N#1 and Si#2) by ±0.02 Å along three axes. The other force constants began as the perfect supercell's in r²SCAN, with guessed springs for new bonds. Those that a local mode needs were then calculated, by further moves along it, until at least 95% of it lay along calculated moves. That analysis is by our own code. To compare methods, the screened hybrid HSE06 and the GGAs PBEsol and RPBE were each set to relax the defect in that cell, and to move it there along the highest of those modes, up to three (only the highest of a degenerate set), allowing for a small change in their shape. All keep that one lattice. Each method's own would change its values. There is no dispersion term, spin–orbit coupling, temperature or zero-point expansion of the lattice.", "lab_check": "For modes of heavier atoms, r²SCAN passed a check against 45 measured lines in semiconductors, with none in an oxide. It found no mode for one. Its harmonic values of the rest were 2.0% off on average and 9% at worst, and its changes between defects in one host were 8% off, with the right sign in 269 of the 270 that were over 3%. HSE06 was about 2% off, and PBEsol and RPBE 3 to 4% too low. Over both H and heavier atoms, 45 isotope shifts were 4.6% off. Most of the measured lines were read in abstracts, reviews and tables, and no mode in a gap of the host's bands was among them.", "known_error": "In 95 defects in oxides, nitrides and other crystals with wide gaps, a cell of about twice this size changed local modes by 0.5% on average and 2.6% at most, but for one that relaxed otherwise. A 2×2×2 k-mesh changed those of about 120 defects by 0.2% on average and 3% at most. Harder PAW files at 950 eV changed 115 defects' modes by 0.5% on average and 7% at most. Moving every atom changed three defects' by at most 0.2%. A mode near a band's edge can count as local in one cell and not in another, and one can be missed if it's weakly localised, above all in a gap, or if it lies mostly on a displaced neighbour. Under 1,000 cm⁻¹ HSE06's values, which come from its forces, are now and then rough. ", "definitions": "A local mode here lies outside the perfect crystal's phonon bands (over 1% above their top, or in a gap and 2.5% clear of them), and has at least 30% of its kinetic energy on the light atoms and their neighbours. The defect's other atoms may have modes of their own, which are given apart, and only where they were calculated and lie over 2% above the bands. The point group is that of the atoms within about 3 Å of the defect, to 0.05 Å. Modes that it makes degenerate are given as one, at their mean, since the cell's shape and its k-points can split them, and can lower the point group too. Wavenumbers are harmonic unless they're called anharmonic, and are for each element's commonest isotope. Whether a mode shows in infrared absorption or Raman scattering isn't calculated. A light atom's force constants and own wavenumbers are with every other atom held, along its three principal axes, and aren't lines of a spectrum. Its quartiles are those of the wavenumbers among which its kinetic energy along that axis is shared once all atoms move. Inside the host's bands these are rough, since they rest mostly on the perfect crystal's force constants, and are no sharp lines. A small v is a vacancy.", "structure_in_r²SCAN": {"shape": "One N lies 0.91 Å from a 4-fold site of C, with 3 Si at 1.68 to 1.69 Å. One Si lies between the sites, with 1 N at 1.68 Å, 3 Si at 2.10 to 2.30 Å and 2 C at 2.10 to 2.39 Å. Those two atoms are 1.68 Å apart.", "point_group": "C1", "atoms_Å": {"N#1": "0.000 0.000 0.000", "Si#2": "-1.590 0.055 -0.543", "Si#3": "1.001 1.293 0.421", "Si#4": "-0.376 -1.554 0.557", "C#5": "-2.126 -1.962 -0.305", "Si#6": "-2.594 1.570 0.516", "Si#7": "-0.823 0.445 -2.544", "C#8": "-3.935 0.487 -0.318", "C#9": "0.811 3.048 -0.276"}, "largest_force_left_eV/Å": 0.009}, "electrons_in_r²SCAN": {"net_spin_μB": 0, "least_gap_within_one_spin_at_the_k_point_eV": 1.73, "energies_of_other_net_spins_above_it_unrelaxed_eV": {"2 μB": 1.56}}, "top_of_the_host's_phonon_bands_in_r²SCAN": "956 cm⁻¹, from the force constants of a perfect cell of 160 sites. Those lack the long-range field of the longest longitudinal optical waves, which may lie higher, or in a gap. Without that field a gap among the optical bands can also close, and a mode in it then isn't listed.", "local_modes": [{"r²SCAN_wavenumber_cm⁻¹": 1131, "degeneracy": 1, "lies": "18% above the host's phonon bands", "shares_of_its_kinetic_energy": {"N#1": 0.79, "Si#3": 0.06, "Si#2": 0.05, "Si#4": 0.04}, "moves_for_a_longest_of_1": {"N#1": "-0.75 -0.64 -0.16", "Si#2": "0.17 -0.02 0.06", "Si#3": "0.11 0.16 0.05", "Si#4": "0.04 0.15 -0.05"}, "changes_of_bonds_with_those_moves": {"N#1–Si#2": -0.93, "N#1–Si#3": 1.17, "N#1–Si#4": -0.86, "Si#2–Si#4": -0.24, "Si#2–C#8": 0.15}, "direction_of_N#1's_move": "81° from the c axis", "isotopes_in_r²SCAN": [{"change": "¹⁵N in place of ¹⁴N at N#1", "wavenumber_cm⁻¹": 1101, "shift_cm⁻¹": -29.8}, {"change": "³⁰Si in place of ²⁸Si at Si#2", "wavenumber_cm⁻¹": 1129, "shift_cm⁻¹": -2.0}], "by_method_cm⁻¹": {"r²SCAN": 1131, "HSE06": 1137, "PBEsol": 1063, "RPBE": 1066}, "methods'_range_as_%_of_their_mean": 6.7}, {"r²SCAN_wavenumber_cm⁻¹": 709, "degeneracy": 1, "lies": "in the gap between the host's phonon bands, from 627 to 740 cm⁻¹", "shares_of_its_kinetic_energy": {"C#5": 0.33, "Si#2": 0.13, "C#9": 0.08, "Si#6": 0.06, "Si#4": 0.03}, "moves_for_a_longest_of_1": {"N#1": "0.10 -0.01 0.09", "Si#2": "0.18 -0.25 -0.27", "Si#4": "-0.04 0.07 -0.16", "C#5": "-0.08 0.17 0.98", "Si#6": "-0.19 0.13 0.14", "Si#7": "-0.05 -0.02 0.13", "C#8": "0.12 0.09 0.18", "C#9": "-0.34 -0.32 -0.11"}, "changes_of_bonds_with_those_moves": {"N#1–Si#4": -0.13, "Si#2–C#5": -0.19, "Si#2–Si#6": 0.66, "Si#2–Si#7": -0.4, "Si#2–Si#4": -0.29, "Si#2–C#8": 0.16}, "isotopes_in_r²SCAN": [{"change": "³⁰Si in place of ²⁸Si at Si#2", "wavenumber_cm⁻¹": 706, "shift_cm⁻¹": -2.4}, {"change": "¹³C in place of ¹²C at C#5", "wavenumber_cm⁻¹": 704, "shift_cm⁻¹": -5.0}], "by_method_cm⁻¹": {"r²SCAN": 709, "HSE06": 714, "PBEsol": 693, "RPBE": 698}, "methods'_range_as_%_of_their_mean": 3.0}, {"r²SCAN_wavenumber_cm⁻¹": 696, "degeneracy": 1, "lies": "in the gap between the host's phonon bands, from 627 to 740 cm⁻¹", "shares_of_its_kinetic_energy": {"C#5": 0.32, "Si#2": 0.16, "Si#6": 0.1, "C#8": 0.07, "Si#7": 0.03}, "moves_for_a_longest_of_1": {"N#1": "0.12 -0.06 0.11", "Si#2": "0.22 -0.27 -0.32", "Si#3": "-0.06 -0.04 -0.02", "Si#4": "-0.05 0.15 -0.01", "C#5": "0.42 -0.28 -0.86", "Si#6": "-0.26 0.21 0.15", "Si#7": "-0.07 0.02 0.17", "C#8": "0.20 0.09 0.41", "C#9": "-0.16 -0.15 0.04"}, "changes_of_bonds_with_those_moves": {"N#1–Si#3": -0.12, "N#1–Si#4": -0.19, "Si#2–Si#6": 0.81, "Si#2–Si#7": -0.5, "Si#2–Si#4": -0.28, "Si#2–C#8": 0.14}, "isotopes_in_r²SCAN": [{"change": "³⁰Si in place of ²⁸Si at Si#2", "wavenumber_cm⁻¹": 691, "shift_cm⁻¹": -4.8}, {"change": "¹³C in place of ¹²C at C#5", "wavenumber_cm⁻¹": 682, "shift_cm⁻¹": -13.6}], "by_method_cm⁻¹": {"r²SCAN": 696, "HSE06": 700, "PBEsol": 666, "RPBE": 672}, "methods'_range_as_%_of_their_mean": 5.0}, {"r²SCAN_wavenumber_cm⁻¹": 676, "degeneracy": 1, "lies": "in the gap between the host's phonon bands, from 627 to 740 cm⁻¹", "motion": "It's mostly a motion of other atoms, with under a tenth of its kinetic energy on N#1 and Si#2.", "shares_of_its_kinetic_energy": {"C#5": 0.6, "Si#4": 0.05, "Si#2": 0.04}, "moves_for_a_longest_of_1": {"N#1": "0.03 -0.10 0.01", "Si#2": "-0.02 -0.01 -0.16", "Si#3": "0.06 0.07 0.02", "Si#4": "0.15 -0.08 0.07", "C#5": "-0.95 0.10 -0.30", "Si#6": "-0.07 0.04 0.04", "Si#7": "-0.04 -0.02 0.07", "C#8": "0.03 0.09 0.08"}, "changes_of_bonds_with_those_moves": {"N#1–Si#2": 0.11, "N#1–Si#3": 0.15, "Si#2–C#5": 0.11, "Si#2–Si#6": 0.17, "Si#2–Si#7": -0.22, "Si#2–Si#4": 0.25}, "isotopes_in_r²SCAN": [{"change": "³⁰Si in place of ²⁸Si at Si#2", "wavenumber_cm⁻¹": 675, "shift_cm⁻¹": -0.8}, {"change": "¹³C in place of ¹²C at C#5", "wavenumber_cm⁻¹": 663, "shift_cm⁻¹": -12.8}]}, {"r²SCAN_wavenumber_cm⁻¹": 657, "degeneracy": 1, "lies": "in the gap between the host's phonon bands, from 627 to 740 cm⁻¹", "shares_of_its_kinetic_energy": {"Si#4": 0.19, "Si#2": 0.18, "Si#3": 0.12, "C#5": 0.07, "Si#7": 0.05, "C#9": 0.04}, "moves_for_a_longest_of_1": {"N#1": "-0.02 -0.13 -0.43", "Si#2": "-0.32 0.27 -0.90", "Si#3": "0.48 0.58 0.30", "Si#4": "0.05 -0.89 0.44", "C#5": "0.83 0.26 0.42", "Si#6": "-0.14 0.12 0.13", "Si#7": "-0.16 -0.05 0.47", "C#8": "0.07 -0.11 -0.06", "C#9": "0.31 0.62 0.07"}, "changes_of_bonds_with_those_moves": {"N#1–Si#2": 0.45, "N#1–Si#3": 1.03, "N#1–Si#4": 0.97, "Si#2–C#5": -0.13, "Si#2–Si#6": 0.32, "Si#2–Si#7": -1.26, "Si#2–Si#4": 1.66, "Si#2–C#8": -0.37}, "isotopes_in_r²SCAN": [{"change": "³⁰Si in place of ²⁸Si at Si#2", "wavenumber_cm⁻¹": 653, "shift_cm⁻¹": -4.0}]}], "light_atoms_in_r²SCAN": [{"atom": "N#1", "neighbours_Å": {"Si#2": 1.681, "Si#3": 1.689, "Si#4": 1.693}, "principal_axes": [{"axis": "-0.73 -0.66 -0.15", "force_constant_eV/Å²": 54.5, "own_wavenumber_cm⁻¹": 1029, "quartiles_cm⁻¹": [1130, 1130, 1130]}, {"axis": "-0.57 0.72 -0.40", "force_constant_eV/Å²": 29.5, "own_wavenumber_cm⁻¹": 757, "quartiles_cm⁻¹": [490, 820, 900]}, {"axis": "-0.37 0.20 0.90", "force_constant_eV/Å²": 6.18, "own_wavenumber_cm⁻¹": 346, "quartiles_cm⁻¹": [210, 310, 380]}]}, {"atom": "Si#2", "neighbours_Å": {"N#1": 1.681, "C#5": 2.101, "Si#6": 2.104, "Si#7": 2.178, "Si#4": 2.296, "C#8": 2.395}, "principal_axes": [{"axis": "-0.84 0.54 0.01", "force_constant_eV/Å²": 37.9, "own_wavenumber_cm⁻¹": 607, "quartiles_cm⁻¹": [200, 630, 770]}, {"axis": "0.07 0.09 0.99", "force_constant_eV/Å²": 29.7, "own_wavenumber_cm⁻¹": 537, "quartiles_cm⁻¹": [240, 560, 680]}, {"axis": "0.54 0.83 -0.12", "force_constant_eV/Å²": 12.8, "own_wavenumber_cm⁻¹": 352, "quartiles_cm⁻¹": [140, 200, 380]}]}], "bonds_by_method_Å": {"mean from N#1 to Si#2, Si#3 and Si#4": {"r²SCAN": 1.687, "HSE06": 1.687, "PBEsol": 1.714, "RPBE": 1.715}}, "host_crystal": {"primitive_cell_Å": ["3.0779 0.0000 0.0000", "-1.5390 2.6655 0.0000", "0.0000 0.0000 10.0772"], "supercell_matrices": {"96 sites": [[4, 2, 0], [-2, 2, 0], [1, 2, 1]]}}, "run_times": ["r²SCAN relaxation, force constants and local modes, in VASP, in the small cell (97 atoms): 5,082 s on 16 vCPUs (AMD EPYC).", "HSE06 relaxation and displacements, in VASP, in the small cell (97 atoms): 2,140 s on 32 vCPUs (Intel Xeon).", "PBEsol relaxation and displacements, in VASP, in the small cell (97 atoms): 408 s on 16 vCPUs (AMD EPYC).", "RPBE relaxation and displacements, in VASP, in the small cell (97 atoms): 333 s on 16 vCPUs (AMD EPYC).", "r²SCAN single point at another spin, in VASP, in the small cell (97 atoms): 122 s on 16 vCPUs (AMD EPYC)."]}